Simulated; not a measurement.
{"formula": "V15Au", "space_group": "Pmmm", "property": "plasma frequency and Fermi velocity", "method": {"name": "r²SCAN", "program": "The DFT code and BoltzTraP2 26.3.1", "known_error": "In our tests on 28 metals, its plasma frequencies missed the measured ones by 13% in the median and were mostly too high, most of all in the magnets Fe and FeSn, at 1.7 and 2.6 times the measured."}, "notes": ["BoltzTraP2 interpolated the bands from 2940 irreducible k-points. The sums over the Fermi surface are at 300 K, without spin–orbit coupling. The plasma frequency is Drude's, unscreened. All electrons are taken to have one mean free path λ, which isn't calculated. Correlations that make electrons heavier are left out.", "These are the figures of the magnetic order that is given, and can change much with that order."], "caution": "The crystal's structure or ground state is in some doubt; see the notes after the results.", "structure": {"cell": {"a": 4.783, "b": 4.76, "c": 9.58}, "sites": [["V", "1a", 0, 0, 0], ["V", "2k", 0.2504, 0.5, 0], ["V", "2l", 0.2579, 0.5, 0.5], ["V", "2s", 0.5, 0, 0.1275], ["V", "2s", 0.5, 0, 0.3746], ["V", "2t", 0.5, 0.5, 0.2518], ["V", "4u", 0, 0.2526, 0.2449], ["Au", "1c", 0, 0, 0.5]], "relaxed_in": "r²SCAN", "starting_structure": "a guess, made by putting other elements into another crystal's structure, and relaxing or resizing it with learned potentials"}, "values": {"plasma_frequency_eV": 2.59, "rms_fermi_velocity_1e5_m_per_s": 1.81, "resistivity_times_mean_free_path_1e-16_ohm_m2": 14.6, "lowest_plasma_frequency_eV": 2.03, "highest_plasma_frequency_eV": 2.91, "resistivity_times_mean_free_path_along_best_axis_1e-16_ohm_m2": 11.6, "resistivity_times_mean_free_path_along_worst_axis_1e-16_ohm_m2": 21.3, "spin_polarisation_of_current_percent": -3}, "ground_state": {"method": "r²SCAN", "program": "dft", "energy_above_hull_meV_per_atom": 14, "magnetic_order": "ferrimagnetic", "kind_of_order_is_decided_in_this_method": false}, "notes_on_the_results": {"notes": ["The plasma frequency is 2.91 eV along a, 2.74 along b and 2.03 along c, with a root mean square of 2.59.", "The resistivity times λ is 11.6 × 10⁻¹⁶ Ω m² along a, 13.8 along b and 21.3 along c, with a harmonic mean of 14.6.", "The mean plasma frequency is 1.80 eV for the majority spin and 1.85 eV for the minority spin, which add in squares. In these sums the two spins have 0.55 and 0.52 states per eV and atom, with root-mean-square velocities of 1.76 and 1.86 × 10⁵ m/s. With one relaxation time, the current's spin polarisation is 3%, in favour of the minority spin.", "The remaining notes are on the crystal's structure and ground state.", "The magnetic order is undecided, since the lowest states are too close to rank with confidence. DFT often gives a metal weak moments that the real one lacks, so this one's may not be real."]}, "run_times": {"this_property": ["r²SCAN single point with band energies, 17 runs (16 atoms, 448 k-points, spin-polarised): from 59 s (bands at 420 k-points) to 2.2 min (bands at 320 k-points) on 16 vCPUs, summing to 27 min.", "BoltzTraP2, band interpolation and Boltzmann transport, 5 runs (16 atoms, 24 bands): from 5 s (69 irreducible k-points) to 69 s (2,940 irreducible k-points) on 4 vCPUs (AMD EPYC), summing to 1.7 min.", "Together these used 7.4 vCPU-hours."]}}